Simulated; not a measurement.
{"material": "amorphous Si₆₄Y₃₆ oxynitride with 40% N", "family": "silicate, aluminate and oxynitride glasses", "design": {"Al": 0, "Mg": 0, "Sr": 0, "La": 0, "Y": 36, "Sc": 0, "Ta": 0, "Ti": 0, "nitrogen": 40}, "nominal_atomic_percent": {"Si": 25.43, "Y": 14.3, "O": 36.16, "N": 24.11}, "method": "One small cell of this glass, which a learned potential quenched from the melt. r²SCAN in the DFT code relaxed the atoms without spin, in a cell whose volume the potential had set, and HSE06 was run on the result. A gap lies between a cell's highest filled and lowest empty levels at Γ, so tail and defect states count. The formation energy is from the elements' crystals and O₂ and N₂ molecules, with no correction. The quench is many orders of magnitude faster than any real melt's, and the glass has no hydrogen or pores, so a deposited film may be denser or lighter. This composition may crystallise, unmix or lose nitrogen when it is really melted.", "check_against_measurements": "None of these values has been checked against measurements.", "atoms_in_the_cell": {"N": 20, "O": 30, "Si": 21, "Y": 12}, "shows_crystalline_order": false, "formation_energy_ev_per_atom": -2.453, "r2scan_gap_ev": 3.572, "hse06_gap_ev": 4.388, "relaxation": {"converged": true, "steps": 9, "energy_change_ev": -0.161, "largest_force_left_ev_per_angstrom": 0.051}, "structure_from_the_learned_potential": {"cubic_cell_side_angstrom": 10.236, "positions_angstrom": {"N": [[3.702, 4.889, 2.532], [6.609, 9.322, 3.529], [6.83, 5.774, 9.404], [5.197, 1.035, 5.975], [8.047, 9.371, 5.928], [8.485, 2.773, 2.586], [1.069, 0.851, 1.614], [9.188, 0.349, 3.436], [5.676, 3.133, 0.968], [7.038, 7.893, 0.921], [0.287, 5.083, 6.541], [2.91, 2.857, 0.574], [6.974, 1.194, 8.136], [4.238, 2.229, 8.35], [9.386, 0.732, 8.033], [8.496, 0.56, 0.534], [5.625, 5.803, 4.481], [7.947, 1.82, 5.458], [8.601, 3.152, 9.742], [8.584, 5.315, 1.367]], "O": [[5.084, 9.908, 1.465], [2.291, 2.649, 3.112], [1.936, 7.794, 3.082], [3.165, 3.831, 5.197], [4.618, 9.659, 7.871], [4.676, 7.657, 2.533], [2.426, 6.926, 8.269], [3.647, 7.613, 5.338], [8.958, 7.899, 3.865], [2.805, 9.85, 4.249], [9.078, 5.285, 4.326], [9.959, 8.81, 1.442], [0.456, 3.598, 1.252], [6.332, 7.86, 7.829], [0.831, 9.09, 8.795], [0.549, 6.8, 10.14], [1.539, 0.524, 6.632], [5.96, 2.597, 3.822], [1.157, 7.768, 5.591], [1.634, 1.386, 9.064], [7.288, 5.814, 6.608], [6.066, 5.698, 1.914], [8.898, 7.067, 8.159], [0.018, 2.83, 4.709], [2.009, 3.911, 8.39], [4.259, 5.082, 10.039], [4.717, 5.662, 7.184], [6.076, 3.642, 6.227], [2.889, 8.215, 0.132], [1.307, 5.025, 3.934]], "Si": [[1.605, 2.422, 1.575], [8.19, 9.324, 4.169], [5.795, 5.255, 6.043], [7.201, 6.187, 0.786], [9.021, 3.626, 1.152], [2.339, 8.291, 4.607], [9.004, 1.949, 4.036], [4.861, 6.089, 3.002], [8.132, 0.637, 6.781], [4.183, 3.971, 1.014], [0.854, 0.387, 8.06], [0.078, 4.46, 5.007], [7.325, 6.62, 8.056], [1.65, 7.771, 9.416], [5.995, 8.661, 2.087], [2.691, 4.14, 3.672], [8.396, 1.491, 9.31], [9.763, 0.188, 1.761], [5.174, 0.942, 7.761], [6.249, 2.221, 5.369], [2.752, 2.619, 9.082]], "Y": [[7.273, 4.517, 3.346], [6.492, 1.413, 1.953], [2.86, 9.493, 1.909], [9.358, 7.12, 5.905], [6.045, 3.621, 9.051], [2.54, 5.759, 6.449], [0.109, 4.88, 8.787], [8.833, 8.699, 9.808], [0.012, 6.81, 2.397], [4.565, 7.064, 9.121], [2.911, 1.512, 5.389], [5.491, 8.865, 5.901]]}}, "structure_relaxed_by_dft": {"cubic_cell_side_angstrom": 10.236, "positions_angstrom": {"N": [[3.717, 4.856, 2.526], [6.604, 9.313, 3.554], [6.793, 5.776, 9.407], [5.214, 1.071, 5.978], [8.056, 9.407, 5.939], [8.516, 2.79, 2.589], [1.053, 0.862, 1.623], [9.154, 0.357, 3.433], [5.671, 3.086, 0.956], [7.025, 7.881, 0.957], [0.325, 5.123, 6.541], [2.932, 2.789, 0.605], [6.984, 1.196, 8.141], [4.277, 2.222, 8.389], [9.423, 0.778, 8.032], [8.499, 0.546, 0.532], [5.61, 5.791, 4.469], [7.96, 1.859, 5.456], [8.618, 3.153, 9.751], [8.566, 5.321, 1.383]], "O": [[5.086, 9.902, 1.479], [2.249, 2.676, 3.127], [1.924, 7.867, 3.051], [3.178, 3.846, 5.2], [4.595, 9.678, 7.831], [4.666, 7.63, 2.512], [2.353, 6.841, 8.265], [3.646, 7.667, 5.282], [8.961, 7.91, 3.89], [2.828, 9.91, 4.211], [9.113, 5.312, 4.333], [9.949, 8.823, 1.456], [0.47, 3.625, 1.218], [6.281, 7.864, 7.86], [0.781, 9.025, 8.737], [0.513, 6.799, 10.143], [1.514, 0.473, 6.601], [5.983, 2.622, 3.813], [1.176, 7.793, 5.548], [1.759, 1.192, 9.097], [7.254, 5.851, 6.6], [6.066, 5.657, 1.916], [8.843, 7.103, 8.155], [0.04, 2.853, 4.708], [1.933, 3.724, 8.458], [4.241, 5.039, 10.043], [4.675, 5.675, 7.159], [6.084, 3.661, 6.225], [2.857, 8.224, 0.076], [1.346, 5.073, 3.966]], "Si": [[1.596, 2.432, 1.582], [8.179, 9.336, 4.187], [5.771, 5.26, 6.035], [7.178, 6.179, 0.788], [9.029, 3.645, 1.16], [2.347, 8.366, 4.568], [9.02, 1.965, 4.034], [4.864, 6.071, 2.99], [8.153, 0.675, 6.792], [4.19, 3.935, 1.016], [0.875, 0.341, 8.051], [0.101, 4.474, 5.017], [7.289, 6.629, 8.058], [1.618, 7.744, 9.395], [5.976, 8.651, 2.121], [2.703, 4.142, 3.68], [8.427, 1.493, 9.315], [9.749, 0.202, 1.77], [5.175, 0.948, 7.75], [6.264, 2.25, 5.357], [2.782, 2.499, 9.124]], "Y": [[7.29, 4.528, 3.351], [6.534, 1.396, 1.994], [2.852, 9.546, 1.84], [9.377, 7.142, 5.931], [6.08, 3.587, 9.081], [2.547, 5.873, 6.33], [0.178, 4.826, 8.789], [8.792, 8.681, 9.849], [0.002, 6.835, 2.424], [4.544, 7.016, 9.116], [2.912, 1.522, 5.429], [5.513, 8.907, 5.894]]}}, "run_times": ["a learned potential's quench at 7 K/ps in LAMMPS, 4 melts to a run, 4 runs (400 to 403 atoms): 4,928 to 5,048 s each on 4 vCPUs (AMD EPYC).", "a learned potential's quench of 6 small cells in LAMMPS (78 atoms): 287 s on 4 vCPUs (AMD EPYC).", "r²SCAN relaxation, 6 runs (78 to 83 atoms): 33 to 66 s each on 16 vCPUs (AMD EPYC).", "r²SCAN single point, 6 runs (78 to 83 atoms): 8 to 13 s each on 16 vCPUs (AMD EPYC, Intel Xeon).", "HSE06 single point, 6 runs (78 to 83 atoms): 14 to 24 s each on 16 vCPUs (AMD EPYC, Intel Xeon)."]}